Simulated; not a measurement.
{"material": "Pnma TiB(101) on Fm-3m Mg₂Si(111)", "family": "metals on semiconductors and insulators", "design": {"substrate": "Mg2Si", "film": "TiB", "fit": 1}, "method": "One abrupt interface between two stoichiometric slabs in vacuum, at 0 K, with the film strained to the substrate. Indices are on the axes of each space group's standard setting. Each crystal was relaxed beforehand in r²SCAN+rVV10 in VASP. The learned potential PET-MAD ranked its faces and endings, and with D3 chose the arrangement, and but for magnetic metals and some other magnets set the film's thinning and inner displacements and each slab's far face, which DFT holds as they are. r²SCAN+rVV10 in our DFT code (PAW, 480 eV, dipole correction) relaxed up to 6 Å on each side of the interface, and the same atoms of each slab alone, for up to three pairs of endings. The values are those of the pair with the highest work of separation less the cost of its two cuts, which is the potential's less what the bare slabs gain in DFT. Band edges are those of the unstrained bulk crystals in HSE06, plus any spin–orbit shift from r²SCAN in VASP, lined up by the atoms' potentials in each slab's middle, and followed to the interface along any field there.", "check_against_measurements": {"summary": "The barriers were compared with published measurements on 249 pairs, whatever face was measured and with a pair's two barriers related by its measured gap, and were 0.45 eV off for electrons and 0.53 for holes (root mean square), with the largest misses on wide gaps. Their differences between two substrates under one metal beat predicting none, though for electrons only narrowly without the gaps of over 5 eV, but those between two metals on one substrate didn't: they were 0.44 eV off against 0.38, though 70% of those measured at 0.2 eV or more had the right sign. The works were compared with those of 62 pairs, mostly from liquid drops on ceramics or glass and then raised by 28% (the median by which the solid metals' calculated surface energies exceed their liquids' measured surface tensions), and were 0.76 J/m² too high on average, most of all on nitrides, SiC and diamond, and their differences were worse than predicting none (1.04 against 0.54 J/m²). The dipole is unchecked. Where two metals' barriers were calculated to differ by 0.65 eV or more, the measured difference was typically a third of that, so a ranking of metals is the calculation's, and may not hold in real contacts. The 25 electron barriers that were calculated at 0.6 eV or less, with 1.5 eV or more for holes, were 0.5 eV too low on average. About a fifth of the library was added after this comparison: most of its magnets, ordered alloys and semimetals, every crystal of over 24 atoms, and those with Pr, Nd or a noble gas. Eleven electron barriers with those metals, seven of them Cr's, were then 0.77 eV off, or 0.43 without Cr on BN, which was 2.2 eV too low. Three more were stopped unfinished.", "properties": {"electron barrier": {"bar": "missed, with an error in a change of substrate of 0.63 eV, against a bar of 0.40 and 1.31 for predicting no change", "least_change_taken_as_resolved": "0.65 eV"}, "hole barrier": {"bar": "missed, with an error in a change of substrate of 0.80 eV, against a bar of 0.40 and 1.71 for predicting no change", "least_change_taken_as_resolved": "0.8 eV"}}, "failed": {"a barrier's change between two metals on one substrate": "an error of 0.44 eV, against a bar of 0.40 and 0.38 for predicting no change", "work of separation": "an error in a change of 1.04 J/m², against a bar of 0.45 and 0.54 for predicting no change"}}, "known_limit": "Against measurements of liquid metals on crystals with a gap, this method's works of separation did worse than predicting no change. They are those of ideal, clean faces, and can be many times the measured ones, above all on diamond, SiC and nitrides. Our DFT code often warns that a k-mesh, which is shifted off Γ, lacks the crystal's symmetry. For 107 bulk crystals with that warning, the HSE06 gaps were within 0.1 eV of VASP's. Its effect on the slabs is untested.", "warnings": ["Nothing tests how far the two crystals would react in time, or whether this interface could be grown. Other faces, endings or oxygen contents can give very different values."], "caution": "Some of these results are doubtful; see the notes after them.", "substrate": {"formula": "Mg2Si", "space_group": "Fm-3m", "lattice_lengths_A": [6.322, 6.322, 6.322], "face": "(111)", "cells_in_the_ending": 1, "outer_planes_before_relaxing": "Mg, Si at 0.9 Å, Mg at 1.8 Å", "on_the_relaxed_bare_face": "each element's outermost atom lies at a depth of 0.0 Å for Mg and 0.7 Å for Si", "hse06_gap_eV": 0.54, "r2scan_rvv10_gap_without_spin_orbit_coupling_eV": 0.4, "spin_orbit_coupling_included": false, "bare_ionisation_energy_eV": 3.44, "bare_electron_affinity_eV": 2.9}, "film": {"formula": "TiB", "space_group": "Pnma", "lattice_lengths_A": [6.101, 3.047, 4.554], "face": "(101)", "cells_in_the_ending": 1, "outer_planes_before_relaxing": "Ti, Ti at 0.4 Å, TiB at 1.4 Å, B at 1.8 Å", "on_the_relaxed_bare_face": "each element's outermost atom lies at a depth of 0.0 Å for Ti and 1.5 Å for B", "note": "The lattice lengths are the unstrained crystal's, and the bare levels the strained film's.", "bare_work_function_eV": 3.92}, "fit": "3 cells of TiB(101) on 4 of Mg₂Si(111), with [10-1] along [1-21], in 69.2 Å² and 180 atoms; the film is strained by +1.7% and −2.2% in the plane and +0.2% along its normal", "values": {"electron_barrier_eV": -0.07, "hole_barrier_eV": 0.61, "work_of_separation_J_per_m2": 2.51, "shortest_distance_across_A": 2.12, "interface_dipole_eV": 1.09}, "standard_errors": {"electron_barrier_eV": 0.2, "hole_barrier_eV": 0.2, "interface_dipole_eV": 0.2}, "definitions": {"electron_barrier_eV": "The substrate's conduction edge less the Fermi level.", "hole_barrier_eV": "The Fermi level less the substrate's valence edge.", "work_of_separation_J_per_m2": "The energy to part the interface into two relaxed slabs, with the film still strained.", "shortest_distance_across_A": "The shortest distance between an atom of the substrate and one of the film.", "interface_dipole_eV": "How far joining raises the film's levels against the substrate's, from where a common vacuum level puts them.", "standard_errors": "Rough allowances for tied endings, a field in a slab, charge in r²SCAN's bands or a semimetal's gap on the k-mesh. They aren't statistical, and leave out the method's own error."}, "search": ["the learned potential PET-MAD, with D3's dispersion, relaxed 48 placings of 3 pairs of endings, and has a work of separation of 3.04 J/m² for this one", "Mg₂Si ends, before relaxing and in one cell of its face, in Mg, Si at 0.9 Å, Mg at 1.8 Å", "TiB ends, before relaxing and in one cell of its face, in Ti, Ti at 0.4 Å, TiB at 1.4 Å, B at 1.8 Å"], "other_endings": ["in the same DFT with TiB ending in Ti, TiB at 1.0 Å, B at 1.4 Å, B₂ at 2.0 Å, which ranks 0.33 J/m² behind: electron barrier −0.02 eV, hole barrier 0.56 eV, dipole +0.41 eV and work of separation 2.35 J/m², with a bare work function of 3.29 eV for TiB and B–Mg nearest across (its joined cell's furthest atom, of Mg, moved 1.63 Å; less sure, for charge in r²SCAN's own bands, a negative barrier and a rearranged joined cell)", "in the same DFT with TiB ending in TiB, B at 0.5 Å, B₂ at 1.1 Å, Ti at 1.5 Å, which ranks 0.64 J/m² behind: electron barrier 0.40 eV, hole barrier 0.14 eV, dipole +0.80 eV and work of separation 1.87 J/m², with a bare work function of 4.11 eV for TiB and B–Mg nearest across (its joined cell's furthest atom, of Mg, moved 0.66 Å; less sure, for charge in r²SCAN's own bands)"], "bonding": "shortest distance across 2.12 Å (B–Si, the film's atom first); contacts within 1.17 times their covalent radii and 0.7 Å of both atoms' shortest: B–Si 1.4 per nm² at 2.12 Å, Ti–Si 18.8 per nm² at 2.55–3.01 Å, Ti–Mg 28.9 per nm² at 2.74–3.43 Å", "structure": {"cell_A": [[0.0, 7.743, 0.0], [-8.94, 0.0, 0.0], [0.0, 0.0, 51.2]], "symbols": "Mg Si Mg Mg Si Mg Mg Si Mg Mg Si Mg Mg Si Mg Mg Si Mg Mg Si Mg Mg Si Mg Mg Si Mg Mg Si Mg Mg Si Mg Mg Si Mg Mg Si Mg Mg Si Mg Mg Si Mg Mg Si Mg Mg Si Mg Mg Si Mg Mg Si Mg Mg Si Mg Mg Si Mg Mg Si Mg Mg Si Mg Mg Si Mg Mg Si Mg Mg Si Mg Mg Si Mg Mg Si Mg Ti B B B B Ti Ti Ti Ti B B B B Ti Ti Ti Ti B B B B Ti Ti Ti Ti B B B B Ti Ti Ti Ti B B B B Ti Ti Ti Ti B B B B Ti Ti Ti Ti B B B B Ti Ti Ti Ti B B B B Ti Ti Ti Ti B B B B Ti Ti Ti Ti B B B B Ti Ti Ti Ti B B B B Ti Ti Ti Ti B B B B Ti Ti Ti", "substrate_atoms": 84, "positions_from_the_learned_potential_A": [[-4.47, 2.58, 6.58], [-4.47, 0.0, 7.26], [-2.23, 1.29, 8.25], [-4.47, 0.0, 10.03], [-2.23, 1.29, 10.96], [-4.47, 2.58, 11.86], [-2.24, 1.29, 13.68], [-4.47, 2.58, 14.6], [-4.47, 7.74, 15.51], [-4.47, 2.58, 17.33], [-4.47, 7.74, 18.25], [-2.24, 1.29, 19.16], [-4.47, 7.74, 20.98], [-2.24, 1.29, 21.9], [-4.47, 2.58, 22.81], [-2.24, 1.29, 24.63], [-4.42, 2.57, 25.59], [-4.53, 0.01, 26.57], [-4.93, 3.01, 28.32], [-4.1, 0.29, 29.28], [-2.24, 1.61, 28.16], [-6.71, 6.45, 6.58], [-6.71, 3.87, 7.26], [-4.47, 5.16, 8.25], [-6.7, 3.87, 10.03], [-4.47, 5.16, 10.96], [-6.71, 6.45, 11.86], [-4.47, 5.16, 13.68], [-6.71, 6.45, 14.6], [-6.71, 3.87, 15.51], [-6.71, 6.45, 17.33], [-6.71, 3.87, 18.25], [-4.47, 5.16, 19.16], [-6.71, 3.87, 20.98], [-4.47, 5.16, 21.9], [-6.71, 6.45, 22.81], [-4.47, 5.16, 24.63], [-6.71, 6.47, 25.57], [-6.71, 3.8, 26.07], [-6.7, 5.66, 28.15], [-6.71, 5.65, 30.79], [-4.19, 5.44, 30.12], [-8.94, 2.58, 6.58], [-8.94, 0.0, 7.26], [-6.7, 1.29, 8.25], [-8.94, 0.0, 10.03], [-6.7, 1.29, 10.96], [-0.0, 2.58, 11.86], [-6.71, 1.29, 13.68], [-8.94, 2.58, 14.6], [0.0, 0.0, 15.51], [-8.94, 2.58, 17.33], [0.0, 0.0, 18.25], [-6.71, 1.29, 19.16], [0.0, 0.0, 20.98], [-6.71, 1.29, 21.9], [-8.94, 2.58, 22.81], [-6.71, 1.29, 24.63], [-0.05, 2.57, 25.59], [-8.88, 0.0, 26.58], [-8.49, 3.01, 28.32], [-0.38, 0.29, 29.28], [-6.71, 0.67, 29.1], [-2.23, 6.45, 6.58], [-2.23, 3.87, 7.26], [-8.94, 5.16, 8.25], [-2.23, 3.87, 10.03], [-8.94, 5.16, 10.96], [-2.24, 6.45, 11.86], [-0.0, 5.16, 13.68], [-2.24, 6.45, 14.6], [-2.24, 3.87, 15.51], [-2.24, 6.45, 17.33], [-2.24, 3.87, 18.25], [-0.0, 5.16, 19.16], [-2.24, 3.87, 20.98], [0.0, 5.16, 21.9], [-2.24, 6.45, 22.81], [0.0, 5.16, 24.63], [-2.24, 6.49, 25.54], [-2.24, 3.97, 26.42], [-2.24, 6.37, 28.18], [-2.24, 3.89, 29.38], [-0.29, 5.44, 30.12], [-3.73, 1.26, 44.62], [-2.24, 7.4, 44.31], [-3.73, 3.6, 44.08], [-2.24, 2.87, 43.85], [-3.73, 6.98, 43.6], [-2.24, 5.18, 43.43], [-2.24, 0.66, 42.31], [-3.73, 3.04, 41.94], [-3.73, 6.23, 41.11], [-2.24, 4.44, 40.84], [-3.73, 0.83, 40.58], [-2.24, 7.73, 40.08], [-3.73, 4.19, 39.89], [-2.24, 2.37, 39.63], [-2.24, 5.57, 38.74], [-3.73, 0.26, 38.33], [-3.73, 3.46, 37.44], [-2.24, 1.66, 37.18], [-3.73, 5.82, 36.96], [-2.24, 4.98, 36.47], [-3.73, 1.4, 36.24], [-2.24, 7.35, 35.98], [-2.24, 2.77, 35.07], [-3.71, 5.22, 34.7], [-3.71, 0.69, 33.76], [-2.24, 6.63, 33.5], [-3.71, 3.02, 33.28], [-2.24, 2.2, 32.73], [-3.73, 6.38, 32.64], [-2.24, 4.57, 32.25], [-2.24, 7.69, 31.34], [-3.76, 2.39, 30.99], [-6.71, 1.26, 44.62], [-5.22, 7.4, 44.31], [-6.71, 3.6, 44.08], [-5.22, 2.87, 43.85], [-6.71, 6.98, 43.6], [-5.22, 5.18, 43.43], [-5.22, 0.66, 42.31], [-6.71, 3.04, 41.94], [-6.71, 6.23, 41.11], [-5.22, 4.44, 40.84], [-6.71, 0.83, 40.58], [-5.22, 7.73, 40.08], [-6.71, 4.19, 39.89], [-5.22, 2.37, 39.63], [-5.22, 5.57, 38.74], [-6.71, 0.26, 38.33], [-6.71, 3.46, 37.44], [-5.22, 1.66, 37.18], [-6.71, 5.82, 36.96], [-5.22, 4.98, 36.48], [-6.71, 1.4, 36.24], [-5.22, 7.35, 36.0], [-5.21, 2.79, 35.09], [-6.71, 5.22, 34.74], [-6.71, 0.72, 33.82], [-5.2, 6.65, 33.62], [-6.71, 3.03, 33.35], [-5.23, 2.22, 32.77], [-6.71, 6.4, 32.77], [-5.22, 4.57, 32.52], [-5.25, 7.74, 31.55], [-6.71, 2.74, 31.05], [-0.75, 1.26, 44.62], [-8.2, 7.4, 44.31], [-0.75, 3.6, 44.08], [-8.2, 2.87, 43.85], [-0.75, 6.98, 43.6], [-8.2, 5.18, 43.43], [-8.2, 0.66, 42.31], [-0.75, 3.04, 41.94], [-0.75, 6.23, 41.11], [-8.2, 4.44, 40.84], [-0.75, 0.83, 40.58], [-8.2, 7.73, 40.08], [-0.75, 4.19, 39.89], [-8.2, 2.37, 39.63], [-8.2, 5.57, 38.74], [-0.75, 0.26, 38.33], [-0.75, 3.46, 37.44], [-8.2, 1.66, 37.18], [-0.75, 5.82, 36.96], [-8.21, 4.98, 36.48], [-0.75, 1.4, 36.24], [-8.21, 7.35, 35.99], [-8.21, 2.79, 35.09], [-0.77, 5.22, 34.7], [-0.77, 0.69, 33.76], [-8.23, 6.65, 33.62], [-0.77, 3.03, 33.28], [-8.19, 2.22, 32.77], [-0.75, 6.38, 32.64], [-8.21, 4.57, 32.52], [-8.16, 7.74, 31.55], [-0.72, 2.4, 30.99]], "relaxed_positions_A": [[-4.47, 2.58, 6.58], [-4.47, 0.0, 7.26], [-2.23, 1.29, 8.25], [-4.47, 0.0, 10.03], [-2.23, 1.29, 10.96], [-4.47, 2.58, 11.86], [-2.24, 1.29, 13.68], [-4.47, 2.58, 14.6], [-4.47, 7.74, 15.51], [-4.47, 2.58, 17.33], [-4.47, 7.74, 18.25], [-2.24, 1.29, 19.16], [-4.47, 7.74, 20.98], [-2.24, 1.29, 21.9], [-4.47, 2.58, 22.81], [-2.24, 1.29, 24.63], [-4.42, 2.57, 25.6], [-4.55, 0.01, 26.63], [-4.94, 3.02, 28.38], [-4.1, 0.32, 29.33], [-2.24, 1.64, 28.2], [-6.71, 6.45, 6.58], [-6.71, 3.87, 7.26], [-4.47, 5.16, 8.25], [-6.7, 3.87, 10.03], [-4.47, 5.16, 10.96], [-6.71, 6.45, 11.86], [-4.47, 5.16, 13.68], [-6.71, 6.45, 14.6], [-6.71, 3.87, 15.51], [-6.71, 6.45, 17.33], [-6.71, 3.87, 18.25], [-4.47, 5.16, 19.16], [-6.71, 3.87, 20.98], [-4.47, 5.16, 21.9], [-6.71, 6.45, 22.81], [-4.47, 5.16, 24.63], [-6.71, 6.47, 25.52], [-6.71, 3.81, 26.08], [-6.7, 5.72, 28.14], [-6.71, 5.7, 30.8], [-4.17, 5.46, 30.17], [-8.94, 2.58, 6.58], [-8.94, 0.0, 7.26], [-6.7, 1.29, 8.25], [-8.94, 0.0, 10.03], [-6.7, 1.29, 10.96], [0.0, 2.58, 11.86], [-6.71, 1.29, 13.68], [-8.94, 2.58, 14.6], [0.0, 0.0, 15.51], [-8.94, 2.58, 17.33], [0.0, 0.0, 18.25], [-6.71, 1.29, 19.16], [0.0, 0.0, 20.98], [-6.71, 1.29, 21.9], [-8.94, 2.58, 22.81], [-6.71, 1.29, 24.63], [-0.05, 2.57, 25.6], [-8.86, 0.01, 26.63], [-8.47, 3.02, 28.38], [-0.37, 0.32, 29.33], [-6.71, 0.63, 29.16], [-2.23, 6.45, 6.58], [-2.23, 3.87, 7.26], [-8.94, 5.16, 8.25], [-2.23, 3.87, 10.03], [-8.94, 5.16, 10.96], [-2.24, 6.45, 11.86], [0.0, 5.16, 13.68], [-2.24, 6.45, 14.6], [-2.24, 3.87, 15.51], [-2.24, 6.45, 17.33], [-2.24, 3.87, 18.25], [0.0, 5.16, 19.16], [-2.24, 3.87, 20.98], [0.0, 5.16, 21.9], [-2.24, 6.45, 22.81], [0.0, 5.16, 24.63], [-2.24, 6.5, 25.56], [-2.24, 3.99, 26.47], [-2.24, 6.41, 28.23], [-2.24, 3.92, 29.39], [-0.31, 5.46, 30.17], [-3.73, 1.22, 44.69], [-2.24, 7.36, 44.38], [-3.73, 3.57, 44.15], [-2.24, 2.83, 43.93], [-3.73, 6.95, 43.67], [-2.24, 5.14, 43.5], [-2.24, 0.63, 42.38], [-3.73, 3.0, 42.01], [-3.73, 6.19, 41.18], [-2.24, 4.41, 40.91], [-3.73, 0.79, 40.65], [-2.24, 7.69, 40.15], [-3.73, 4.15, 39.96], [-2.24, 2.33, 39.7], [-2.24, 5.53, 38.81], [-3.73, 0.23, 38.4], [-3.73, 3.43, 37.51], [-2.24, 1.62, 37.25], [-3.73, 5.79, 37.03], [-2.24, 4.95, 36.52], [-3.73, 1.37, 36.31], [-2.24, 7.31, 36.04], [-2.24, 2.75, 35.14], [-3.72, 5.2, 34.76], [-3.72, 0.67, 33.83], [-2.24, 6.61, 33.56], [-3.72, 3.01, 33.36], [-2.24, 2.19, 32.82], [-3.73, 6.37, 32.69], [-2.24, 4.54, 32.33], [-2.24, 7.71, 31.4], [-3.74, 2.41, 31.08], [-6.71, 1.22, 44.69], [-5.22, 7.36, 44.38], [-6.71, 3.57, 44.15], [-5.22, 2.83, 43.93], [-6.71, 6.95, 43.67], [-5.22, 5.14, 43.5], [-5.22, 0.63, 42.38], [-6.71, 3.0, 42.01], [-6.71, 6.19, 41.18], [-5.22, 4.41, 40.91], [-6.71, 0.79, 40.65], [-5.22, 7.69, 40.15], [-6.71, 4.15, 39.96], [-5.22, 2.33, 39.7], [-5.22, 5.53, 38.81], [-6.71, 0.23, 38.4], [-6.71, 3.43, 37.51], [-5.22, 1.62, 37.25], [-6.71, 5.79, 37.03], [-5.22, 4.94, 36.53], [-6.71, 1.37, 36.31], [-5.21, 7.31, 36.06], [-5.21, 2.76, 35.16], [-6.71, 5.2, 34.79], [-6.71, 0.68, 33.88], [-5.2, 6.62, 33.67], [-6.71, 3.01, 33.41], [-5.22, 2.2, 32.85], [-6.71, 6.39, 32.8], [-5.23, 4.54, 32.53], [-5.26, 7.73, 31.61], [-6.71, 2.64, 31.11], [-0.75, 1.22, 44.69], [-8.2, 7.36, 44.38], [-0.75, 3.57, 44.15], [-8.2, 2.83, 43.93], [-0.75, 6.95, 43.67], [-8.2, 5.14, 43.5], [-8.2, 0.63, 42.38], [-0.75, 3.0, 42.01], [-0.75, 6.19, 41.18], [-8.2, 4.41, 40.91], [-0.75, 0.79, 40.65], [-8.2, 7.69, 40.15], [-0.75, 4.15, 39.96], [-8.2, 2.33, 39.7], [-8.2, 5.53, 38.81], [-0.75, 0.23, 38.4], [-0.75, 3.43, 37.51], [-8.2, 1.62, 37.25], [-0.75, 5.79, 37.03], [-8.2, 4.94, 36.53], [-0.75, 1.37, 36.31], [-8.2, 7.31, 36.06], [-8.21, 2.76, 35.16], [-0.76, 5.2, 34.76], [-0.76, 0.67, 33.83], [-8.22, 6.62, 33.67], [-0.76, 3.01, 33.36], [-8.2, 2.2, 32.85], [-0.75, 6.37, 32.69], [-8.19, 4.54, 32.53], [-8.16, 7.73, 31.61], [-0.74, 2.41, 31.08]], "largest_force_eV_per_A": 0.036}, "notes_on_the_results": {"warnings": ["The Fermi level has reached r²SCAN's own conduction band, whose carriers hold it back, so the barriers are less sure. The edges are read just behind the relaxed atoms.", "A negative barrier's size isn't reliable, since the edges were corrected after the charge had settled, and the k-mesh misses the band's extremum. It means that there is little or no barrier, and that the other is about the gap.", "The joined cell has rearranged, moving an atom of Si in Mg₂Si by 2.4 Å, and another search could end elsewhere."]}, "run_times": ["structure search with the learned potential PET-MAD and D3 (180 atoms): 336 s on 16 vCPUs (Intel Xeon).", "r²SCAN+rVV10 potentials and edges of a bulk crystal in our DFT code (3 atoms): 5 s on 16 vCPUs (AMD EPYC).", "HSE06 band edges of a bulk crystal in our DFT code (3 atoms): 7 s on 16 vCPUs (AMD EPYC).", "r²SCAN+rVV10 relaxation of a slab in our DFT code, 7 runs (84 to 180 atoms): 41 to 357 s each on 16 vCPUs (AMD EPYC, Intel Xeon).", "r²SCAN+rVV10 single point of a slab in our DFT code, 7 runs (84 to 180 atoms): 66 to 390 s each on 16 vCPUs (AMD EPYC, Intel Xeon)."]}